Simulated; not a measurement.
{"formula": "CaSc3Ru2", "space_group": "P4/mmm", "property": "orbital make-up of the electronic states", "method": {"name": "r²SCAN, with Löwdin's projections of the states", "program": "our DFT code", "known_error": "In our tests on 61 crystals, our DFT code and VASP agreed within 0.05 eV on a centre and 1 point on a share nine times in ten, but another choice of orbitals often changes a share by 10 to 60% of itself, and typically moves a centre by 0.1 eV, or by 0.3 for an early metal's d and 0.7 for a metal's p."}, "notes": ["Our DFT code projects the states on free atoms' orbitals, made orthogonal by Löwdin's method, and our own script averages over energy, so counts and shares are approximate.", "A shell's centre is the mean energy of the middle 80% of its filled states, over all its element's atoms, and its marks are the means around their 10% and 90% points. Its count includes its share of the bonds, so a formally empty shell has one too.", "Energies are from the Fermi level, and states are counted down to −12 eV, or −17 for Sc 3d. A shell may have gaps between its marks, so its centre is a mean and needn't be a level. Weight in a distant band can pull a mark far out, and the centre too.", "Densities of states are of both spins, and are converged to about 5%, except beside narrow peaks and in dips. Those at the Fermi level are averaged over about 0.1 eV, so beside a steep edge they take in its tail.", "The rest of the states lies in shells that aren't named, such as most elements' outer s, or in no orbital, as between the atoms. Most metals' empty p shells aren't projected on, so their neighbours' counts and shares take in part of that weight.", "The empty d shell of Ca is projected on for the shares, and not for the counts.", "The d shells of Ca and Sc are wide enough to take in part of the neighbours' states, so their weight in the filled states and at the Fermi level can be too high."], "values": {"filled_shells": {"Sc 3d": {"electrons_per_atom": 1.8, "centre_eV": -1.74, "lower_mark_eV": -3.1, "upper_mark_eV": -0.3}, "Ru 4d": {"electrons_per_atom": 7.6, "centre_eV": -1.97, "lower_mark_eV": -3.1, "upper_mark_eV": -0.9}}, "states_at_the_fermi_level_per_eV_per_atom": 0.54, "mean_states_per_eV_per_atom_in_ranges_from_the_fermi_level": {"−1.5 to 0 eV": 1.01, "−0.3 to 0 eV": 0.56, "0 to 0.3 eV": 0.52, "0 to 1.5 eV": 0.79}, "shares_at_the_fermi_level_percent": {"Sc 3d": 43, "Ca 3d": 20, "Ru 4d": 12, "the rest": 25}, "states_at_the_fermi_level_per_eV_per_atom_of_its_element": {"Ca 3d": 0.66, "Sc 3d": 0.47, "Ru 4d": 0.19}}, "structure": {"cell": {"a": 3.263, "c": 11.961}, "sites": [["Ca", "1a", 0, 0, 0], ["Sc", "1d", 0.5, 0.5, 0.5], ["Sc", "2h", 0.5, 0.5, 0.2445], ["Ru", "2g", 0, 0, 0.3623]], "relaxed_in": "r²SCAN", "starting_structure": "a guess, made by putting other elements into another crystal's structure, and relaxing or resizing it with learned potentials"}, "ground_state": {"method": "r²SCAN", "program": "our DFT code", "energy_above_hull_meV_per_atom": 62, "magnetic_order": "none"}, "notes_on_the_results": {"notes": ["Within 1.5 eV of the Fermi level the density of states, per eV and atom and averaged over about 0.1 eV, is highest (1.76) at the lower end of that range. Within 1.5 eV of the Fermi level it is lowest (0.50) at +0.20 eV."]}, "run_times": {"this_property": ["Our DFT code, r²SCAN single point with density of states, 2 runs (6 atoms, 363 k-points, 2,400-point k-mesh for the density of states): 30 to 33 s each on 4 vCPUs (AMD EPYC).", "Of these, the runs added for the analysis of the shells (methods run: r²SCAN) used 2.2 vCPU-minutes.", "Of these, the runs added for the analysis of the Fermi level (methods run: r²SCAN) used 2.0 vCPU-minutes.", "A calculation may also rest on runs that weren't added for it."]}}